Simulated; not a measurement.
{"material": "F-43m AgI(110) on F-43m SiGe(110)", "family": "junctions of semiconductors and insulators", "design": {"substrate": "SiGe", "film": "AgI", "fit": 1}, "method": "One abrupt interface between two stoichiometric slabs in vacuum, at 0 K, with the film strained to the substrate. Indices are on the axes of each space group's standard setting. Each crystal was relaxed beforehand in r²SCAN+rVV10 in VASP. The learned potential PET-MAD ranked its faces and endings, and with D3 chose the arrangement, and but for magnetic metals and some other magnets set the film's thinning and inner displacements and each slab's far face, which DFT holds as they are. r²SCAN+rVV10 in our DFT code (PAW, 480 eV, dipole correction) relaxed up to 6 Å on each side of the interface, and the same atoms of each slab alone, for up to three pairs of endings. The values are those of the pair with the highest work of separation less the cost of its two cuts, which is the potential's less what the bare slabs gain in DFT. Band edges are those of the unstrained bulk crystals in HSE06, plus any spin–orbit shift from r²SCAN in VASP, lined up by the atoms' potentials in each slab's middle, and followed to the interface along any field there.", "check_against_measurements": {"summary": "The valence offsets were compared with published measurements on 103 pairs, whatever face was measured, and the conduction offsets on 40, many of them derived from measured gaps. They were 0.91 and 0.93 eV off (root mean square). Half of the valence offsets were within 0.38 eV, but 19 missed by over 1 eV, and the worst by 3.9 eV. Sorted afterwards, those with a face that is said to be made neutral by a partly filled plane, or with a warning of a field, did no better than predicting no change, and those with a gap of over 6 eV were about 1.2 eV off. The work and the dipole are unchecked. About a fifth of the library was added after this comparison: most of its magnets, ordered alloys and semimetals, every crystal of over 24 atoms, and those with Pr, Nd or a noble gas.", "properties": {"valence offset": {"bar": "missed, with a mean error in a change of 0.92 eV, against a bar of 0.35 and 1.76 for predicting no change", "least_change_taken_as_resolved": "0.95 eV"}, "conduction offset": {"bar": "missed, with a mean error in a change of 0.70 eV, against a bar of 0.35 and 1.42 for predicting no change", "least_change_taken_as_resolved": "0.95 eV"}}}, "known_limit": "Our DFT code often warns that a k-mesh, which is shifted off Γ, lacks the crystal's symmetry. For 107 bulk crystals with that warning, the HSE06 gaps were within 0.1 eV of VASP's. Its effect on the slabs is untested.", "warnings": ["Nothing tests how far the two crystals would react in time, or whether this interface could be grown. Other faces, endings or oxygen contents can give very different values."], "caution": "Some of these results are doubtful; see the notes after them.", "substrate": {"formula": "SiGe", "space_group": "F-43m", "lattice_lengths_A": [5.53, 5.53, 5.53], "face": "(110)", "cells_in_the_ending": 1, "outer_planes_before_relaxing": "SiGe, SiGe at 2.0 Å", "on_the_relaxed_bare_face": "each element's outermost atom lies at a depth of 0.0 Å for Ge and 0.8 Å for Si", "hse06_gap_eV": 1.01, "r2scan_rvv10_gap_without_spin_orbit_coupling_eV": 0.72, "spin_orbit_coupling_included": true, "bare_ionisation_energy_eV": 5.16, "bare_electron_affinity_eV": 4.15}, "film": {"formula": "AgI", "space_group": "F-43m", "lattice_lengths_A": [6.512, 6.512, 6.512], "face": "(110)", "cells_in_the_ending": 1, "outer_planes_before_relaxing": "AgI, AgI at 2.3 Å", "on_the_relaxed_bare_face": "each element's outermost atom lies at a depth of 0.0 Å for I and 1.4 Å for Ag", "note": "The lattice lengths are the unstrained crystal's, and the bare levels the strained film's.", "hse06_gap_eV": 2.28, "r2scan_rvv10_gap_without_spin_orbit_coupling_eV": 1.75, "spin_orbit_coupling_included": true, "bare_ionisation_energy_eV": 6.21, "bare_electron_affinity_eV": 3.93}, "fit": "3 cells of AgI(110) on 4 of SiGe(110), with [1-1-2] along [1-10], in 86.5 Å² and 152 atoms; the film is strained by −1.9% and −1.9% in the plane and +2.8% along its normal", "values": {"valence_offset_eV": -0.79, "conduction_offset_eV": 0.48, "work_of_separation_J_per_m2": 0.83, "shortest_distance_across_A": 2.47, "interface_dipole_eV": 0.26, "alignment": "straddling (type I), with the lower conduction edge in SiGe and the higher valence edge in SiGe"}, "standard_errors": {}, "definitions": {"valence_offset_eV": "The film's valence edge less the substrate's.", "conduction_offset_eV": "The film's conduction edge less the substrate's.", "work_of_separation_J_per_m2": "The energy to part the interface into two relaxed slabs, with the film still strained.", "shortest_distance_across_A": "The shortest distance between an atom of the substrate and one of the film.", "interface_dipole_eV": "How far joining raises the film's levels against the substrate's, from where a common vacuum level puts them."}, "search": ["the learned potential PET-MAD, with D3's dispersion, relaxed 32 placings, and has a work of separation of 0.90 J/m² for this one", "SiGe ends, before relaxing and in one cell of its face, in SiGe, SiGe at 2.0 Å", "AgI ends, before relaxing and in one cell of its face, in AgI, AgI at 2.3 Å", "the far face of SiGe, away from the interface, is capped with hydrogen, which the count of atoms includes"], "other_endings": [], "bonding": "shortest distance across 2.47 Å (Ag–Si, the film's atom first); contacts within 1.17 times their covalent radii and 0.7 Å of both atoms' shortest: Ag–Si 3.5 per nm² at 2.47–2.55 Å, I–Si 1.2 per nm² at 2.54 Å, Ag–Ge 3.5 per nm² at 2.63–3.03 Å, I–Ge 2.3 per nm² at 2.75–2.78 Å", "structure": {"cell_A": [[7.821, 0.0, 0.0], [0.0, 11.061, 0.0], [0.0, 0.0, 56.0]], "symbols": "Ge Si Ge Si Ge Si Ge Si Ge Si Ge Si Ge Si Ge Si Ge Si Ge Si Ge Si Ge Si H H Ge Si Ge Si Ge Si Ge Si Ge Si Ge Si Ge Si Ge Si Ge Si Ge Si Ge Si Ge Si H H Ge Si Ge Si Ge Si Ge Si Ge Si Ge Si Ge Si Ge Si Ge Si Ge Si Ge Si Ge Si H H Ge Si Ge Si Ge Si Ge Si Ge Si Ge Si Ge Si Ge Si Ge Si Ge Si Ge Si Ge Si H H Ag I Ag I Ag I Ag I Ag I Ag I Ag I Ag I Ag I Ag I Ag I Ag I Ag I Ag I Ag I Ag I Ag I Ag I Ag I Ag I Ag I Ag I Ag I Ag I", "substrate_atoms": 104, "positions_from_the_learned_potential_A": [[1.96, 2.75, 8.53], [3.92, 1.4, 8.51], [0.01, 0.0, 10.45], [1.96, 4.15, 10.44], [1.96, 2.77, 12.4], [0.0, 1.38, 12.4], [0.0, 0.0, 14.35], [1.96, 4.15, 14.35], [1.96, 2.77, 16.31], [0.0, 1.38, 16.31], [0.0, 5.53, 18.26], [1.96, 4.15, 18.26], [1.96, 2.77, 20.22], [0.0, 1.38, 20.22], [0.0, 0.0, 22.18], [1.96, 4.15, 22.18], [1.96, 2.77, 24.13], [0.0, 1.38, 24.13], [7.8, 0.03, 26.11], [1.96, 4.14, 26.08], [1.92, 2.82, 28.07], [0.02, 1.32, 28.14], [0.1, 0.05, 30.2], [2.0, 3.99, 30.18], [1.96, 3.64, 7.27], [3.92, 0.52, 7.3], [1.96, 8.28, 8.53], [3.92, 6.93, 8.51], [0.01, 5.53, 10.45], [1.96, 9.68, 10.44], [1.96, 8.3, 12.4], [0.0, 6.91, 12.4], [0.0, 5.53, 14.35], [1.96, 9.68, 14.35], [1.96, 8.3, 16.31], [0.0, 6.91, 16.31], [0.0, 11.06, 18.26], [1.96, 9.68, 18.26], [1.96, 8.3, 20.22], [0.0, 6.91, 20.22], [0.0, 5.53, 22.18], [1.96, 9.68, 22.18], [1.96, 8.3, 24.13], [0.0, 6.91, 24.13], [7.82, 5.51, 26.08], [1.94, 9.71, 26.05], [1.96, 8.29, 27.94], [7.81, 6.95, 27.99], [0.09, 5.4, 29.81], [1.9, 9.51, 29.96], [1.96, 9.17, 7.27], [3.92, 6.05, 7.3], [5.87, 2.75, 8.53], [0.01, 1.4, 8.51], [3.92, 0.0, 10.45], [5.87, 4.15, 10.44], [5.87, 2.77, 12.4], [3.91, 1.38, 12.4], [3.91, 0.0, 14.35], [5.87, 4.15, 14.35], [5.87, 2.77, 16.31], [3.91, 1.38, 16.31], [3.91, 5.53, 18.26], [5.87, 4.15, 18.26], [5.87, 2.77, 20.22], [3.91, 1.38, 20.22], [3.91, 0.0, 22.18], [5.87, 4.15, 22.18], [5.87, 2.77, 24.13], [3.91, 1.38, 24.13], [3.91, 0.02, 26.12], [5.86, 4.11, 26.12], [5.87, 2.74, 28.11], [3.87, 1.43, 28.1], [3.88, 10.8, 29.82], [5.75, 4.35, 29.94], [5.87, 3.64, 7.27], [0.01, 0.52, 7.3], [5.87, 8.28, 8.53], [0.01, 6.93, 8.51], [3.92, 5.53, 10.45], [5.87, 9.68, 10.44], [5.87, 8.3, 12.4], [3.91, 6.91, 12.4], [3.91, 5.53, 14.35], [5.87, 9.68, 14.35], [5.87, 8.3, 16.31], [3.91, 6.91, 16.31], [3.91, 11.06, 18.26], [5.87, 9.68, 18.26], [5.87, 8.3, 20.22], [3.91, 6.91, 20.22], [3.91, 5.53, 22.18], [5.87, 9.68, 22.18], [5.87, 8.3, 24.13], [3.91, 6.91, 24.13], [3.93, 5.52, 26.08], [5.86, 9.68, 26.09], [5.86, 8.33, 28.07], [3.9, 6.89, 28.04], [3.79, 5.73, 30.15], [5.96, 9.64, 30.1], [5.87, 9.17, 7.27], [0.01, 6.05, 7.3], [0.83, 1.18, 47.27], [6.72, 10.85, 48.73], [5.69, 0.5, 46.26], [2.91, 10.77, 46.05], [1.59, 0.62, 43.75], [6.73, 10.81, 43.74], [5.5, 0.62, 41.38], [2.82, 10.81, 41.38], [1.59, 0.62, 39.01], [6.73, 10.81, 39.01], [5.5, 0.62, 36.65], [2.82, 10.81, 36.65], [1.47, 0.68, 34.33], [6.73, 10.81, 34.28], [5.39, 7.81, 31.64], [3.54, 0.38, 32.43], [3.44, 4.87, 47.27], [1.5, 3.47, 48.73], [0.47, 4.19, 46.26], [5.51, 3.39, 46.05], [4.2, 4.31, 43.75], [1.52, 3.44, 43.74], [0.29, 4.31, 41.38], [5.43, 3.44, 41.38], [4.2, 4.31, 39.01], [1.52, 3.44, 39.01], [0.29, 4.31, 36.65], [5.43, 3.44, 36.65], [4.3, 4.21, 34.14], [1.59, 3.5, 34.33], [1.17, 2.05, 31.58], [5.98, 3.13, 32.14], [6.05, 8.56, 47.27], [4.11, 7.16, 48.73], [3.08, 7.88, 46.26], [0.3, 7.08, 46.05], [6.81, 7.99, 43.75], [4.13, 7.12, 43.74], [2.9, 7.99, 41.38], [0.22, 7.12, 41.38], [6.81, 7.99, 39.01], [4.13, 7.12, 39.01], [2.9, 7.99, 36.65], [0.22, 7.12, 36.65], [6.56, 8.08, 34.46], [3.93, 7.06, 34.2], [2.64, 7.77, 31.57], [0.1, 6.54, 32.31]], "relaxed_positions_A": [[1.96, 2.75, 8.53], [3.92, 1.4, 8.51], [0.01, 0.0, 10.45], [1.96, 4.15, 10.44], [1.96, 2.77, 12.4], [0.0, 1.38, 12.4], [0.0, 0.0, 14.35], [1.96, 4.15, 14.35], [1.96, 2.77, 16.31], [0.0, 1.38, 16.31], [0.0, 5.53, 18.26], [1.96, 4.15, 18.26], [1.96, 2.77, 20.22], [0.0, 1.38, 20.22], [0.0, 0.0, 22.18], [1.96, 4.15, 22.18], [1.96, 2.77, 24.13], [0.0, 1.38, 24.13], [7.8, 0.05, 26.13], [1.96, 4.12, 26.1], [1.93, 2.83, 28.12], [0.03, 1.32, 28.18], [0.09, 0.05, 30.31], [2.01, 4.0, 30.25], [1.96, 3.64, 7.27], [3.92, 0.52, 7.3], [1.96, 8.28, 8.53], [3.92, 6.93, 8.51], [0.01, 5.53, 10.45], [1.96, 9.68, 10.44], [1.96, 8.3, 12.4], [0.0, 6.91, 12.4], [0.0, 5.53, 14.35], [1.96, 9.68, 14.35], [1.96, 8.3, 16.31], [0.0, 6.91, 16.31], [0.0, 11.06, 18.26], [1.96, 9.68, 18.26], [1.96, 8.3, 20.22], [0.0, 6.91, 20.22], [0.0, 5.53, 22.18], [1.96, 9.68, 22.18], [1.96, 8.3, 24.13], [0.0, 6.91, 24.13], [7.81, 5.49, 26.07], [1.94, 9.73, 26.04], [1.95, 8.25, 27.9], [7.8, 6.93, 27.99], [0.11, 5.39, 29.82], [1.89, 9.6, 29.82], [1.96, 9.17, 7.27], [3.92, 6.05, 7.3], [5.87, 2.75, 8.53], [0.01, 1.4, 8.51], [3.92, 0.0, 10.45], [5.87, 4.15, 10.44], [5.87, 2.77, 12.4], [3.91, 1.38, 12.4], [3.91, 0.0, 14.35], [5.87, 4.15, 14.35], [5.87, 2.77, 16.31], [3.91, 1.38, 16.31], [3.91, 5.53, 18.26], [5.87, 4.15, 18.26], [5.87, 2.77, 20.22], [3.91, 1.38, 20.22], [3.91, 0.0, 22.18], [5.87, 4.15, 22.18], [5.87, 2.77, 24.13], [3.91, 1.38, 24.13], [3.92, 0.03, 26.13], [5.87, 4.1, 26.12], [5.89, 2.77, 28.15], [3.89, 1.45, 28.12], [3.92, 10.8, 29.84], [5.76, 4.4, 29.98], [5.87, 3.64, 7.27], [0.01, 0.52, 7.3], [5.87, 8.28, 8.53], [0.01, 6.93, 8.51], [3.92, 5.53, 10.45], [5.87, 9.68, 10.44], [5.87, 8.3, 12.4], [3.91, 6.91, 12.4], [3.91, 5.53, 14.35], [5.87, 9.68, 14.35], [5.87, 8.3, 16.31], [3.91, 6.91, 16.31], [3.91, 11.06, 18.26], [5.87, 9.68, 18.26], [5.87, 8.3, 20.22], [3.91, 6.91, 20.22], [3.91, 5.53, 22.18], [5.87, 9.68, 22.18], [5.87, 8.3, 24.13], [3.91, 6.91, 24.13], [3.93, 5.5, 26.08], [5.87, 9.7, 26.08], [5.86, 8.35, 28.05], [3.92, 6.92, 27.99], [3.76, 5.77, 30.09], [5.98, 9.65, 30.07], [5.87, 9.17, 7.27], [0.01, 6.05, 7.3], [0.86, 1.22, 47.29], [6.74, 10.88, 48.75], [5.71, 0.54, 46.28], [2.93, 10.8, 46.08], [1.62, 0.66, 43.77], [6.76, 10.85, 43.77], [5.53, 0.66, 41.4], [2.85, 10.85, 41.4], [1.62, 0.66, 39.04], [6.76, 10.85, 39.04], [5.53, 0.66, 36.67], [2.85, 10.85, 36.67], [1.5, 0.86, 34.41], [6.81, 10.86, 34.33], [5.41, 7.81, 31.62], [3.51, 0.15, 32.53], [3.47, 4.91, 47.29], [1.53, 3.51, 48.75], [0.5, 4.23, 46.28], [5.54, 3.43, 46.08], [4.23, 4.34, 43.77], [1.55, 3.47, 43.77], [0.32, 4.34, 41.4], [5.46, 3.47, 41.4], [4.23, 4.34, 39.04], [1.55, 3.47, 39.04], [0.32, 4.34, 36.67], [5.46, 3.47, 36.67], [4.34, 4.23, 34.16], [1.6, 3.62, 34.34], [1.27, 2.04, 31.58], [5.89, 3.07, 32.14], [6.07, 8.59, 47.29], [4.14, 7.2, 48.75], [3.11, 7.91, 46.28], [0.33, 7.12, 46.08], [6.83, 8.03, 43.77], [4.15, 7.16, 43.77], [2.92, 8.03, 41.4], [0.24, 7.16, 41.4], [6.83, 8.03, 39.04], [4.15, 7.16, 39.04], [2.92, 8.03, 36.67], [0.24, 7.16, 36.67], [6.52, 8.14, 34.53], [3.96, 7.08, 34.22], [2.65, 7.86, 31.52], [0.14, 6.68, 32.29]], "largest_force_eV_per_A": 0.036}, "notes_on_the_results": {"warnings": ["Alone, the slab of SiGe has states deep in its gap, as a face that isn't fully reconstructed does. Its bare levels, the dipole and the work may therefore be far from a real surface's, and so may the line-up where the crystals hardly bond.", "The joined cell has rearranged, moving an atom of Ag in AgI by 3.9 Å, and another search could end elsewhere.", "Alone, the slab of AgI has rearranged, moving an atom of Ag by 1.6 Å. Its bare levels are that slab's, and the work is measured against it."]}, "run_times": ["structure search with the learned potential PET-MAD and D3 (152 atoms): 432 s on 16 vCPUs (AMD EPYC).", "r²SCAN+rVV10 potentials and edges of a bulk crystal in our DFT code, 2 runs (2 atoms): 3 to 6 s each on 16 vCPUs (AMD EPYC).", "HSE06 band edges of a bulk crystal in our DFT code, 2 runs (2 atoms): 4 to 8 s each on 16 vCPUs (AMD EPYC).", "r²SCAN+rVV10 relaxation of a slab in our DFT code, 3 runs (48 to 152 atoms): 53 to 1,464 s each on 16 vCPUs (Intel Xeon).", "r²SCAN+rVV10 single point of a slab in our DFT code, 3 runs (48 to 152 atoms): 106 to 233 s each on 16 vCPUs (AMD EPYC, Intel Xeon)."]}